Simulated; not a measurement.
{"formula": "Fr2AuI7", "space_group": "I4/mmm", "property": "Bader charges", "method": {"name": "r²SCAN+rVV10, with Bader's analysis of the density", "program": "our DFT code", "known_error": "In our tests on over 100 crystals, our DFT code's and VASP's mean charges of an element differed by 0.01 e in the median, and by about 0.3 e at most, in perchlorates, where our DFT code's match a calculation with all the electrons."}, "notes": ["Sites are numbered by element in the order of the structure's list, and are given only where an element's atoms differ by 0.05 e or more.", "A Bader charge is not an oxidation state: in a salt it's usually smaller, and in an alloy it also counts how the atoms share the space.", "Our own script averages the atoms' charges, and gives any maximum of the density on a bond between two like atoms of a non-metal or metalloid to those atoms.", "The values leave out spin–orbit coupling.", "The remaining notes are on the crystal's structure and ground state.", "Nearly all the compounds of Fr from which the hull is built are copies of like elements' compounds, so a missing competing phase is likelier than usual.", "With spin–orbit coupling a gap in r²SCAN+rVV10 is usually too narrow, so it needn't be nearer the real one than the gap without."], "caution": "The crystal's structure or ground state is in some doubt; see the notes after the results.", "values": {"mean_charges_e": {"Fr": 0.87, "Au": 0.09, "I": -0.26}, "charges_of_unlike_sites_e": {"I1": 0.08, "I2": -0.37, "I3": -0.29}, "mean_basin_volumes_Å3": {"Fr": 50.3, "Au": 21.7, "I": 48.0}}, "structure": {"cell": {"a": 8.642, "c": 12.354}, "sites": [["Fr", "4d", 0, 0.5, 0.25], ["Au", "2a", 0, 0, 0], ["I", "2b", 0, 0, 0.5], ["I", "4e", 0, 0, 0.2641], ["I", "8h", 0.2186, 0.2186, 0]], "relaxed_in": "r²SCAN+rVV10", "starting_structure": "a guess, made by putting other elements into another crystal's structure, with its cell estimated from like compounds, by learned potentials and a fit to DFT's volumes"}, "ground_state": {"method": "r²SCAN+rVV10", "program": "our DFT code", "energy_above_hull_meV_per_atom": 18, "magnetic_order": "none"}, "notes_on_the_results": {"notes": ["The remaining notes are on the crystal's structure and ground state.", "In our tests on compounds of Rh, Ir, Pd, Pt or Au with oxygen or a halogen, so narrow a gap in r²SCAN+rVV10 was typically 45 to 65% narrower than HSE06's, which may itself be too wide."]}, "run_times": {"this_property": ["Our DFT code, r²SCAN+rVV10 single point with Bader charges (10 atoms, 5×5×5 k-mesh): 57 s on 4 vCPUs (Intel Xeon)."]}}